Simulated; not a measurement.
{"property": "segregation of a dopant, solute or vacancy to a planar fault", "host": "W", "host_structure": "bcc", "fault": "coherent twin boundary on (1 1 2)", "guest": "interstitial H", "series": ["Interstitials at the coherent twin boundary on (1 1 2) in bcc W"], "definition": "A segregation energy is that of the cell with the guest at a site, less that with it at the reference, 6.5 Å from the fault's middle. A negative one means that the fault binds the guest. The crystal is mirrored across the boundary.", "method": "r²SCAN, with plane waves and PAW, in a fixed periodic cell of 168 sites, in which the faults lie 18 Å apart and the guest 9.0 Å from its images. The learned potential PET-MAD, which knows no charge, relaxed 20 starts, in the empty spheres near the fault and far from it. r²SCAN relaxed every atom from 5 starts, among them the potential's lowest forms, keeping each start's symmetry, with each grain's centre held sideways. The plane waves faded out smoothly about a cutoff of 510 eV, with Gaussian smearing of 0.2 eV, and energies are taken to zero width. It was relaxed on 4×4×1 k-points, and its energy is on 7×7×2. The DFT code's search for lower electronic states ran on each final structure, on the coarser mesh, and included magnetic ones. PBEsol and RPBE repeated the main sites as single points on r²SCAN's structures, at 480 and 480 eV. The structures were scaled by 0.995 for PBEsol and 1.009 for RPBE, which brings the pure host to that functional's own volume. There is no spin–orbit coupling, and no vibration or temperature. Neighbours are listed out to 3.35 Å, or to 1.22 times the nearest one's distance if that is more.", "known_errors": "These segregation energies haven't been checked against measurements. Wider or longer cells, or denser k-meshes, moved the energies of ten substitutional solutes in nonmagnetic elemental metals by 0.005 eV (5%) on average, and at most by 0.02. Larger cells weren't tried in compounds. A search with three times the starts and no symmetry changed one of 13 cases drawn at random, none of them an interstitial, by over 0.01 eV. That was Ni in TiN, by 0.06, which can leave its site in several directions. A metal's expansion is an estimate, corrected by the finer mesh's stress and a guessed stiffness, and can differ by 0.05 Å from its relaxed structure's.", "segregation_energy_on_the_lowest_site_found_in_the_fault's_own_layers_eV": {"r2SCAN": -0.611, "PBEsol": -0.64, "RPBE": -0.577}, "agreement": "The methods agree on the sign. They span 0.063, or 10% of their mean size.", "sites": [{"height_ang": 0.0, "segregation_energy_eV": {"r2SCAN": -0.611, "PBEsol": -0.64, "RPBE": -0.577}, "r2SCAN": {"neighbours_ang": "2 W at 1.962, 2 W at 2.027, 1 W at 2.065, 1 W at 2.505, 1 W at 3.121", "bader_charge_e": -0.49, "segregation_on_the_coarser_mesh_eV": -0.62}}, {"height_ang": 0.0, "segregation_energy_eV": {"r2SCAN": -0.369}, "r2SCAN": {"neighbours_ang": "3 W at 1.845, 1 W at 1.907, 4 W at 2.946", "bader_charge_e": -0.59, "segregation_on_the_coarser_mesh_eV": -0.379}}, {"height_ang": -0.98, "segregation_energy_eV": {"r2SCAN": -0.247}, "r2SCAN": {"neighbours_ang": "2 W at 1.849, 1 W at 1.853, 1 W at 1.865, 1 W at 2.853, 1 W at 2.869, 1 W at 2.913, 1 W at 2.943", "bader_charge_e": -0.58, "segregation_on_the_coarser_mesh_eV": -0.256}}, {"height_ang": -3.6, "segregation_energy_eV": {"r2SCAN": -0.046}, "r2SCAN": {"neighbours_ang": "2 W at 1.832, 2 W at 1.839, 1 W at 2.846, 1 W at 2.858, 1 W at 2.868, 1 W at 2.879", "bader_charge_e": -0.59, "segregation_on_the_coarser_mesh_eV": -0.053}}, {"height_ang": -6.51, "role": "the reference", "stands_at_eV": 0.0, "r2SCAN": {"neighbours_ang": "4 W at 1.835, 2 W at 2.864, 1 W at 2.867, 1 W at 2.878", "bader_charge_e": -0.59}}], "relaxation_volume_at_the_reference_from_the_cell's_pressure_r2SCAN_ang3": 2.7, "clean_fault_r2SCAN": {"energy_mJ_per_m2": 827, "expansion_along_the_normal_ang": 0.09, "volume_for_each_site_ang3": 16.0}, "perfect_crystal_r2SCAN": {"space_group": "Im-3m (229)", "unstrained_cell_to_which_the_indices_refer": {"a_ang": 3.169, "b_ang": 3.169, "c_ang": 3.169, "alpha": 90.0, "beta": 90.0, "gamma": 90.0}, "bulk_modulus_at_fixed_shape_and_sites_GPa": 319}, "structures_r2SCAN": {"about": "The atoms are those nearest the guest, in Å from it, with z along the fault's normal.", "cell_ang": [[0.0, -8.963, 0.0], [8.233, 4.482, 0.0], [0.0, 0.0, 36.425]], "at_a_height_of_0.0_ang": ["H 0.000 0.000 0.000", "W -1.354 0.229 -1.401", "W -1.354 0.229 1.401", "W 1.453 0.228 -1.395", "W 1.453 0.228 1.395", "W -0.374 -2.031 0.000", "W -0.383 2.476 0.000", "W 2.376 -2.023 0.000", "W 0.518 -2.016 -2.641", "W 0.518 -2.016 2.641", "W 2.366 2.469 0.000", "W 0.516 2.464 -2.638", "W 0.516 2.464 2.638", "W -3.131 -2.012 0.000", "W -0.406 0.225 -3.943", "W -0.406 0.225 3.943", "W -3.128 2.460 0.000", "W -2.227 -2.018 -2.639", "W -2.227 -2.018 2.639", "W -2.229 2.468 -2.641", "W -2.229 2.468 2.641", "W -4.070 0.225 -1.374", "W -4.070 0.225 1.374", "W 2.340 0.225 -3.944", "W 2.340 0.225 3.944", "W 3.263 -2.016 -2.638", "W 3.263 -2.016 2.638", "W -1.315 -4.258 -1.371", "W -1.315 -4.258 1.371", "W 3.263 2.465 -2.638"], "at_the_reference": ["H 0.000 0.000 0.000", "W -0.476 -1.153 1.343", "W 0.475 -1.153 -1.347", "W -1.420 1.164 -0.004", "W 1.420 1.164 -0.002", "W 2.291 -1.120 1.300", "W 0.448 1.129 2.595", "W -2.293 -1.121 -1.305", "W -0.454 1.130 -2.607", "W -1.371 -3.359 -0.005", "W 1.371 -3.359 -0.001", "W -3.207 -1.113 1.297", "W 3.206 -1.113 -1.302", "W -0.460 3.368 1.297", "W -2.297 1.125 2.588", "W 0.459 3.368 -1.303", "W 2.292 1.125 -2.601", "W 3.196 1.125 2.587", "W 0.452 -3.365 2.592", "W -3.201 1.126 -2.600", "W 1.377 -1.117 3.890", "W -1.368 -1.116 -3.897", "W 2.288 3.372 1.300", "W -0.456 -3.364 -2.605", "W -1.372 -1.118 3.897", "W 1.381 -1.118 -3.903", "W -2.296 -3.361 2.587", "W 3.206 3.370 -1.302"]}, "run_times": ["r²SCAN relaxation of the perfect crystal, in the DFT code (1 atoms): 11 s on 8 vCPUs (AMD EPYC).", "a search of a boundary's structures on the learned potential PET-MAD (28 atoms): 39 s on 16 vCPUs (Intel Xeon).", "r²SCAN relaxation of a fault, with single points of it and of the perfect crystal, in the DFT code (28 atoms): 978 s on 16 vCPUs (AMD EPYC).", "a search of a guest's sites and forms on the learned potential PET-MAD (168 atoms): 35 s on 16 vCPUs (AMD EPYC).", "r²SCAN runs of the wide cell without a guest, in the DFT code, 2 runs (168 atoms): 141 to 742 s each on 16 vCPUs (AMD EPYC).", "r²SCAN relaxation and single point of a guest at one site, in the DFT code, 5 runs (169 atoms): 118 to 145 s each on one H100.", "PBEsol search for the perfect crystal's volume, in the DFT code (1 atoms): 5 s on 8 vCPUs (AMD EPYC).", "PBEsol single points on r²SCAN's structures, in the DFT code, 2 runs (169 atoms): 51 to 58 s each on one H100.", "RPBE search for the perfect crystal's volume, in the DFT code (1 atoms): 5 s on 8 vCPUs (AMD EPYC).", "RPBE single points on r²SCAN's structures, in the DFT code, 2 runs (169 atoms): 50 to 62 s each on one H100."]}